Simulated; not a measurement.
{"formula": "BaPtCl6", "space_group": "C2/c", "property": "orbital make-up of the electronic states", "method": {"name": "r²SCAN+rVV10, with Löwdin's projections of the states", "program": "our DFT code", "known_error": "In our tests on 61 crystals, our DFT code and VASP agreed within 0.05 eV on a centre and 1 point on a share nine times in ten, but another choice of orbitals often changes a share by 10 to 60% of itself, and typically moves a centre by 0.1 eV, or by 0.3 for an early metal's d and 0.7 for a metal's p."}, "notes": ["Our DFT code projects the states on free atoms' orbitals, made orthogonal by Löwdin's method, and our own script averages over energy, so counts and shares are approximate.", "A shell's centre is the mean energy of the middle 80% of its filled states, over all its element's atoms, and its marks are the means around their 10% and 90% points. Its count includes its share of the bonds, so a formally empty shell has one too.", "Energies are from the valence-band top, and states are counted down to −12 eV, or −17 for Ba 5p and Cl 3p. A shell may have gaps between its marks, so its centre is a mean and needn't be a level. Weight in a distant band can pull a mark far out, and the centre too.", "The shares of the highest filled and the lowest empty state are means over any states that are degenerate with them. Those within 0.3 eV can differ, since a flatter band nearby can outweigh that state.", "The rest of the states lies in shells that aren't named, such as most elements' outer s, or in no orbital, as between the atoms. Most metals' empty p shells aren't projected on, so their neighbours' counts and shares take in part of that weight.", "The empty d shell of Ba is projected on for the shares, and not for the counts.", "The d shell of Ba is wide enough to take in part of the neighbours' states, so its weight in the filled states can be too high.", "These states are calculated without spin–orbit coupling, which would split Ba 5p and Pt 5d.", "The remaining notes are on the crystal's structure and ground state.", "In our tests on compounds of Rh, Ir, Pd, Pt or Au with oxygen or a halogen, the gap in r²SCAN+rVV10 was typically 30 to 50% narrower than HSE06's, which may itself be too wide."], "structure": {"cell": {"a": 9.588, "b": 8.689, "c": 10.304, "beta": 91.22}, "sites": [["Ba", "4e", 0, 0.5278, 0.25], ["Pt", "4c", 0.25, 0.25, 0], ["Cl", "8f", 0.0179, 0.1943, 0.9463], ["Cl", "8f", 0.1977, 0.4883, 0.5032], ["Cl", "8f", 0.2023, 0.2273, 0.2206]], "relaxed_in": "r²SCAN+rVV10", "starting_structure": "a guess, made by putting other elements into another crystal's structure, and relaxing or resizing it with learned potentials"}, "values": {"filled_shells": {"Ba 5p": {"electrons_per_atom": 6.0, "centre_eV": -10.99, "lower_mark_eV": -11.1, "upper_mark_eV": -10.9}, "Pt 5d": {"electrons_per_atom": 8.0, "centre_eV": -3.44, "lower_mark_eV": -5.0, "upper_mark_eV": -0.4}, "Cl 3p": {"electrons_per_atom": 5.4, "centre_eV": -1.92, "lower_mark_eV": -4.6, "upper_mark_eV": -0.5}}, "shares_within_0.3_eV_of_the_valence_band_top_percent": {"Cl 3p": 72, "Pt 5d": 26, "Ba 5d": 1, "the rest": 1}, "shares_within_0.3_eV_of_the_conduction_band_bottom_percent": {"Cl 3p": 53, "Pt 5d": 40, "Ba 5d": 1, "the rest": 6}, "shares_of_the_highest_filled_state_percent": {"Cl 3p": 64, "Pt 5d": 32, "Ba 5d": 2, "the rest": 1}, "shares_of_the_lowest_empty_state_percent": {"Cl 3p": 51, "Pt 5d": 41, "Ba 5d": 2, "the rest": 7}}, "ground_state": {"method": "r²SCAN+rVV10", "program": "our DFT code", "energy_above_hull_meV_per_atom": 0, "magnetic_order": "none"}, "notes_on_the_results": {"notes": ["The highest energy at which Ba 5p holds most of the states is −10.86 eV, and the next band begins 5.45 eV above that.", "The remaining notes are on the crystal's structure and ground state.", "An estimate puts this formula's other structure higher. It rests on a stored DFT result in our DFT code's r²SCAN+D3, shifted by a fit to the scale of our DFT code's r²SCAN+rVV10. Only the shift depends on a structure that a learned potential relaxed."]}, "run_times": {"this_property": ["Our DFT code, r²SCAN+rVV10 single point with density of states, 2 runs (16 atoms, 48 k-points, 486-point k-mesh for the density of states): 48 to 51 s each on 16 vCPUs (Intel Xeon).", "Of these, the runs added for the analysis of the shells (methods run: r²SCAN+rVV10) used 14 vCPU-minutes.", "Of these, the runs added for the analysis of the band edges (methods run: r²SCAN+rVV10) used 13 vCPU-minutes.", "A calculation may also rest on runs that weren't added for it."]}}